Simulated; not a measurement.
{"formula": "Zr4PTe4", "space_group": "C2/m", "property": "plasma frequency and Fermi velocity", "method": {"name": "r²SCAN+rVV10", "program": "The DFT code and BoltzTraP2 26.3.1", "known_error": "In our tests on 28 metals, its plasma frequencies missed the measured ones by 13% in the median and were mostly too high, most of all in the magnets Fe and FeSn, at 1.7 and 2.6 times the measured."}, "notes": ["BoltzTraP2 interpolated the bands from 700 irreducible k-points. The sums over the Fermi surface are at 300 K, without spin–orbit coupling. The plasma frequency is Drude's, unscreened. All electrons are taken to have one mean free path λ, which isn't calculated. Correlations that make electrons heavier are left out."], "structure": {"cell": {"a": 13.499, "b": 3.96, "c": 9.919, "beta": 120.45}, "sites": [["Zr", "4i", 0.1749, 0, 0.2631], ["Zr", "4i", 0.4214, 0, 0.0817], ["P", "2a", 0, 0, 0], ["Te", "4i", 0.1911, 0, 0.7989], ["Te", "4i", 0.3966, 0, 0.5902]], "relaxed_in": "r²SCAN+rVV10", "starting_structure": "a guess, made by putting other elements into another crystal's structure, and relaxing or resizing it with learned potentials"}, "values": {"plasma_frequency_eV": 2.15, "rms_fermi_velocity_1e5_m_per_s": 3.79, "resistivity_times_mean_free_path_1e-16_ohm_m2": 46.0, "lowest_plasma_frequency_eV": 0.74, "highest_plasma_frequency_eV": 3.48, "resistivity_times_mean_free_path_along_best_axis_1e-16_ohm_m2": 19.6, "resistivity_times_mean_free_path_along_worst_axis_1e-16_ohm_m2": 200}, "ground_state": {"method": "r²SCAN+rVV10", "program": "dft", "energy_above_hull_meV_per_atom": 0, "magnetic_order": "none"}, "notes_on_the_results": {"notes": ["The plasma frequency is 3.48 eV along b, 1.10 along c and 0.74 normal to the bc plane, with a root mean square of 2.15. On their own k-mesh, these sums have 0.31 states per eV and atom at the Fermi level.", "The resistivity times λ is 19.6 × 10⁻¹⁶ Ω m² along b, 108 at 2° from c and 200 at 2° from the normal to the bc plane, with a harmonic mean of 46.0."]}, "run_times": {"this_property": ["r²SCAN+rVV10 single point with band energies, 5 runs (9 atoms, 200 k-points): from 14 s (bands at 263 k-points) to 25 s (bands at 320 k-points) on 16 vCPUs (AMD EPYC), summing to 98 s.", "BoltzTraP2, band interpolation and Boltzmann transport, 3 runs (9 atoms, 4 bands): from 3 s (111 irreducible k-points) to 4 s (700 irreducible k-points) on 4 vCPUs (AMD EPYC), summing to 10 s.", "Together these used 27 vCPU-minutes."]}}